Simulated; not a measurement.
{"material": "P-31m SrSb₂O₆(10-12) on I4/mmm Ca₂ZnN₂(001)", "family": "junctions of semiconductors and insulators", "design": {"substrate": "Ca2ZnN2", "film": "SrSb2O6", "fit": 1}, "method": "One abrupt interface between two stoichiometric slabs in vacuum, at 0 K, with the film strained to the substrate. Indices are on the axes of each space group's standard setting. Each crystal was relaxed beforehand in r²SCAN+rVV10 in VASP. The learned potential PET-MAD ranked its faces and endings, and with D3 chose the arrangement, and but for magnetic metals and some other magnets set the film's thinning and inner displacements and each slab's far face, which DFT holds as they are. r²SCAN+rVV10 in our DFT code (PAW, 480 eV, dipole correction) relaxed up to 6 Å on each side of the interface, and the same atoms of each slab alone, for up to three pairs of endings. The values are those of the pair with the highest work of separation less the cost of its two cuts, which is the potential's less what the bare slabs gain in DFT. Band edges are those of the unstrained bulk crystals in HSE06, plus any spin–orbit shift from r²SCAN in VASP, lined up by the atoms' potentials in each slab's middle, and followed to the interface along any field there.", "check_against_measurements": {"summary": "The valence offsets were compared with published measurements on 103 pairs, whatever face was measured, and the conduction offsets on 40, many of them derived from measured gaps. They were 0.91 and 0.93 eV off (root mean square). Half of the valence offsets were within 0.38 eV, but 19 missed by over 1 eV, and the worst by 3.9 eV. Sorted afterwards, those with a face that is said to be made neutral by a partly filled plane, or with a warning of a field, did no better than predicting no change, and those with a gap of over 6 eV were about 1.2 eV off. The work and the dipole are unchecked. About a fifth of the library was added after this comparison: most of its magnets, ordered alloys and semimetals, every crystal of over 24 atoms, and those with Pr, Nd or a noble gas.", "properties": {"valence offset": {"bar": "missed, with a mean error in a change of 0.92 eV, against a bar of 0.35 and 1.76 for predicting no change", "least_change_taken_as_resolved": "0.95 eV"}, "conduction offset": {"bar": "missed, with a mean error in a change of 0.70 eV, against a bar of 0.35 and 1.42 for predicting no change", "least_change_taken_as_resolved": "0.95 eV"}}}, "known_limit": "Our DFT code often warns that a k-mesh, which is shifted off Γ, lacks the crystal's symmetry. For 107 bulk crystals with that warning, the HSE06 gaps were within 0.1 eV of VASP's. Its effect on the slabs is untested.", "warnings": ["Nothing tests how far the two crystals would react in time, or whether this interface could be grown. Other faces, endings or oxygen contents can give very different values."], "substrate": {"formula": "Ca2ZnN2", "space_group": "I4/mmm", "lattice_lengths_A": [3.563, 3.563, 12.53], "face": "(001)", "cells_in_the_ending": 1, "outer_planes_before_relaxing": "CaN, Zn at 2.0 Å", "on_the_relaxed_bare_face": "each element's outermost atom lies at a depth of 0.0 Å for Ca, 0.2 Å for N and 2.0 Å for Zn", "hse06_gap_eV": 1.6, "r2scan_rvv10_gap_without_spin_orbit_coupling_eV": 0.94, "spin_orbit_coupling_included": true, "bare_ionisation_energy_eV": 2.53, "bare_electron_affinity_eV": 0.93}, "film": {"formula": "SrSb2O6", "space_group": "P-31m", "lattice_lengths_A": [5.286, 5.286, 5.347], "face": "(10-12)", "cells_in_the_ending": 1, "outer_planes_before_relaxing": "SbO, O at 0.5 Å, SrO₂ at 1.0 Å, SbO at 1.6 Å", "on_the_relaxed_bare_face": "each element's outermost atom lies at a depth of 0.0 Å for O, 0.9 Å for Sb and 1.5 Å for Sr", "note": "The lattice lengths are the unstrained crystal's, and the bare levels the strained film's.", "hse06_gap_eV": 4.86, "r2scan_rvv10_gap_without_spin_orbit_coupling_eV": 3.7, "spin_orbit_coupling_included": true, "bare_ionisation_energy_eV": 9.15, "bare_electron_affinity_eV": 4.3}, "fit": "1 cell of SrSb₂O₆(10-12) on 4 of Ca₂ZnN₂(001), with [1-210] along [1-10], in 50.8 Å² and 152 atoms; the film is strained by −4.7% and −5.0% in the plane and +6.2% along its normal", "values": {"valence_offset_eV": -4.0, "conduction_offset_eV": -0.75, "work_of_separation_J_per_m2": 1.25, "shortest_distance_across_A": 2.01, "interface_dipole_eV": 2.62, "alignment": "staggered (type II), with the lower conduction edge in SrSb₂O₆ and the higher valence edge in Ca₂ZnN₂"}, "standard_errors": {}, "definitions": {"valence_offset_eV": "The film's valence edge less the substrate's.", "conduction_offset_eV": "The film's conduction edge less the substrate's.", "work_of_separation_J_per_m2": "The energy to part the interface into two relaxed slabs, with the film still strained.", "shortest_distance_across_A": "The shortest distance between an atom of the substrate and one of the film.", "interface_dipole_eV": "How far joining raises the film's levels against the substrate's, from where a common vacuum level puts them."}, "search": ["the learned potential PET-MAD, with D3's dispersion, relaxed 32 placings, and has a work of separation of 1.33 J/m² for this one", "Ca₂ZnN₂ ends, before relaxing and in one cell of its face, in CaN, Zn at 2.0 Å", "SrSb₂O₆ ends, before relaxing and in one cell of its face, in SbO, O at 0.5 Å, SrO₂ at 1.0 Å, SbO at 1.6 Å"], "other_endings": [], "bonding": "shortest distance across 2.01 Å (Sb–N, the film's atom first); contacts within 1.17 times their covalent radii and 0.7 Å of both atoms' shortest: Sb–N 2.0 per nm² at 2.01 Å, O–Ca 7.9 per nm² at 2.23–2.56 Å", "structure": {"cell_A": [[3.563, 3.563, 0.0], [-7.127, 7.127, 0.0], [0.0, 0.0, 57.6]], "symbols": "Ca N Zn N Ca Ca N Zn N Ca Ca N Zn N Ca Ca N Zn N Ca Ca N Zn N Ca Ca N Zn N Ca Ca N Zn N Ca Ca N Zn N Ca Ca N Zn N Ca Ca N Zn N Ca Ca N Zn N Ca Ca N Zn N Ca Ca N Zn N Ca Ca N Zn N Ca Ca N Zn N Ca Ca N Zn N Ca O Sb O O Sr O O Sb O O Sb O O Sr O O Sb O O Sb O O Sr O O Sb O O Sb O O Sr O O Sb O O Sb O O Sr O O Sb O O Sb O O Sr O O Sb O O Sb O O Sr O O Sb O O Sb O O Sr O O Sb O", "substrate_atoms": 80, "positions_from_the_learned_potential_A": [[-3.56, 3.56, 6.62], [-1.78, 5.35, 6.86], [-1.78, 5.35, 8.69], [-1.78, 5.34, 10.51], [0.0, 7.13, 10.71], [-1.78, 5.34, 12.87], [-0.0, 7.13, 13.09], [-3.56, 3.56, 14.91], [-3.56, 3.56, 16.74], [-1.78, 5.34, 16.95], [-3.56, 3.56, 19.14], [-1.78, 5.34, 19.35], [-1.78, 5.34, 21.18], [-1.78, 5.34, 23.0], [-3.56, 3.56, 23.22], [-1.81, 5.35, 25.38], [-3.54, 3.55, 25.46], [-0.07, 7.09, 27.27], [-0.24, 7.12, 29.02], [-2.02, 5.41, 29.28], [-3.56, 7.13, 6.62], [-5.35, 5.35, 6.86], [-5.34, 5.35, 8.69], [-5.34, 5.34, 10.51], [-3.56, 7.13, 10.71], [-5.34, 5.34, 12.87], [-3.56, 7.13, 13.09], [-3.56, 7.13, 14.91], [-3.56, 7.13, 16.74], [-5.34, 5.34, 16.95], [-3.56, 7.13, 19.14], [-1.78, 8.91, 19.35], [-1.78, 8.91, 21.18], [-5.34, 5.34, 23.0], [-3.56, 7.13, 23.22], [-1.78, 8.9, 25.4], [-3.57, 7.13, 25.62], [-3.63, 7.16, 27.45], [-3.67, 7.17, 29.26], [-1.76, 8.74, 29.86], [0.0, 0.0, 6.62], [1.78, 1.78, 6.86], [1.78, 1.78, 8.69], [-5.34, 8.91, 10.51], [-3.56, 10.69, 10.71], [-5.34, 8.91, 12.87], [-3.56, 10.69, 13.09], [0.0, 0.0, 14.91], [-7.13, 7.13, 16.74], [-5.34, 8.91, 16.95], [0.0, 0.0, 19.14], [-5.34, 8.91, 19.35], [-5.34, 8.91, 21.18], [-5.34, 8.91, 23.0], [-7.13, 7.13, 23.22], [-5.34, 8.91, 25.4], [0.0, 0.0, 25.51], [-7.06, 7.12, 27.33], [-7.06, 7.12, 29.12], [-5.25, 8.9, 29.41], [0.0, 3.56, 6.62], [-1.78, 1.78, 6.86], [-1.78, 1.78, 8.69], [-1.78, 1.78, 10.51], [0.0, 3.56, 10.71], [-1.78, 1.78, 12.87], [-0.0, 3.56, 13.09], [0.0, 3.56, 14.91], [0.0, 3.56, 16.74], [-1.78, 1.78, 16.95], [0.0, 3.56, 19.14], [1.78, 5.34, 19.35], [1.78, 5.34, 21.18], [-1.78, 1.78, 23.0], [0.0, 3.56, 23.22], [1.78, 5.35, 25.43], [-0.0, 3.57, 25.79], [-0.1, 3.63, 27.59], [-0.19, 3.57, 29.43], [1.98, 5.01, 29.86], [0.16, 0.61, 50.7], [-1.39, 1.62, 50.13], [0.57, 5.53, 50.98], [-3.75, 8.4, 49.84], [-0.24, 7.31, 49.44], [-1.11, 3.18, 49.14], [-4.89, 5.96, 49.22], [-3.24, 10.1, 49.06], [2.06, 3.8, 48.75], [-2.3, 6.49, 48.2], [-4.07, 7.42, 48.15], [-5.97, 7.95, 47.98], [-3.02, 3.99, 47.17], [0.45, 2.93, 47.11], [-3.51, 9.1, 47.31], [-0.48, 5.1, 46.6], [-2.37, 5.65, 46.39], [-4.12, 6.53, 46.34], [-1.44, 2.08, 45.68], [0.36, 6.5, 45.52], [-1.53, 7.04, 45.29], [1.53, 3.06, 44.78], [-2.31, 9.18, 44.73], [-2.6, 4.61, 44.68], [0.43, 0.63, 44.14], [2.12, 4.73, 43.92], [0.36, 5.59, 43.78], [-4.11, 8.33, 43.23], [1.25, 2.06, 43.08], [-0.62, 2.6, 42.87], [-4.72, 5.75, 42.32], [-1.44, 4.74, 42.28], [1.84, 3.73, 42.23], [-2.26, 6.88, 41.69], [-4.13, 7.42, 41.47], [-5.89, 8.28, 41.33], [-3.24, 3.89, 40.78], [-1.43, 8.31, 40.63], [-3.31, 8.85, 40.41], [-0.28, 4.87, 39.87], [3.0, 3.87, 39.83], [-4.41, 6.42, 39.78], [-1.38, 2.44, 39.24], [0.31, 6.54, 39.02], [-1.45, 7.4, 38.88], [1.2, 3.01, 38.32], [-0.56, 3.87, 38.18], [-2.43, 4.41, 37.96], [-6.53, 7.56, 37.42], [-3.25, 6.56, 37.37], [0.02, 5.55, 37.32], [-4.05, 8.66, 36.72], [1.19, 2.11, 36.59], [-0.57, 2.98, 36.4], [-4.95, 5.72, 35.73], [-3.2, 10.08, 35.7], [2.03, 3.49, 35.46], [-1.8, 6.65, 34.73], [1.07, 5.68, 35.01], [0.86, 1.12, 34.92], [-3.0, 4.3, 34.11], [-1.35, 8.4, 33.93], [-3.16, 9.26, 33.87], [-0.28, 4.85, 33.09], [-2.13, 5.68, 33.0], [-4.08, 6.27, 32.85], [-0.84, 2.0, 32.06], [-5.34, 8.38, 32.8], [-1.68, 7.44, 32.2], [1.62, 3.16, 31.41], [-0.25, 3.67, 31.47], [-2.09, 4.63, 31.36]], "relaxed_positions_A": [[-3.56, 3.56, 6.62], [-1.78, 5.35, 6.86], [-1.78, 5.35, 8.69], [-1.78, 5.34, 10.51], [0.0, 7.13, 10.71], [-1.78, 5.34, 12.87], [0.0, 7.13, 13.09], [-3.56, 3.56, 14.91], [-3.56, 3.56, 16.74], [-1.78, 5.34, 16.95], [-3.56, 3.56, 19.14], [-1.78, 5.34, 19.35], [-1.78, 5.34, 21.18], [-1.78, 5.34, 23.0], [-3.56, 3.56, 23.22], [-1.82, 5.36, 25.39], [-3.55, 3.55, 25.49], [-0.05, 7.07, 27.31], [-0.16, 7.07, 29.08], [-2.01, 5.44, 29.35], [-3.56, 7.13, 6.62], [-5.35, 5.35, 6.86], [-5.34, 5.35, 8.69], [-5.34, 5.34, 10.51], [-3.56, 7.13, 10.71], [-5.34, 5.34, 12.87], [-3.56, 7.13, 13.09], [-3.56, 7.13, 14.91], [-3.56, 7.13, 16.74], [-5.34, 5.34, 16.95], [-3.56, 7.13, 19.14], [-1.78, 8.91, 19.35], [-1.78, 8.91, 21.18], [-5.34, 5.34, 23.0], [-3.56, 7.13, 23.22], [-1.78, 8.9, 25.41], [-3.57, 7.13, 25.65], [-3.65, 7.18, 27.48], [-3.66, 7.19, 29.32], [-1.75, 8.76, 29.79], [0.0, 0.0, 6.62], [1.78, 1.78, 6.86], [1.78, 1.78, 8.69], [-5.34, 8.91, 10.51], [-3.56, 10.69, 10.71], [-5.34, 8.91, 12.87], [-3.56, 10.69, 13.09], [0.0, 0.0, 14.91], [-7.13, 7.13, 16.74], [-5.34, 8.91, 16.95], [0.0, 0.0, 19.14], [-5.34, 8.91, 19.35], [-5.34, 8.91, 21.18], [-5.34, 8.91, 23.0], [-7.13, 7.13, 23.22], [-5.33, 8.91, 25.4], [-0.01, 0.01, 25.54], [-7.07, 7.15, 27.35], [-7.09, 7.19, 29.15], [-5.26, 8.95, 29.41], [0.0, 3.56, 6.62], [-1.78, 1.78, 6.86], [-1.78, 1.78, 8.69], [-1.78, 1.78, 10.51], [0.0, 3.56, 10.71], [-1.78, 1.78, 12.87], [0.0, 3.56, 13.09], [0.0, 3.56, 14.91], [0.0, 3.56, 16.74], [-1.78, 1.78, 16.95], [0.0, 3.56, 19.14], [1.78, 5.34, 19.35], [1.78, 5.34, 21.18], [-1.78, 1.78, 23.0], [0.0, 3.56, 23.22], [1.77, 5.35, 25.43], [-0.01, 3.57, 25.81], [-0.12, 3.66, 27.62], [-0.17, 3.56, 29.49], [1.92, 5.09, 29.84], [0.2, 0.6, 50.64], [-1.35, 1.62, 50.06], [0.61, 5.52, 50.92], [-3.71, 8.39, 49.78], [-0.21, 7.31, 49.37], [-1.07, 3.17, 49.07], [-4.85, 5.95, 49.15], [-3.21, 10.09, 49.0], [2.1, 3.79, 48.69], [-2.26, 6.49, 48.14], [-4.03, 7.41, 48.09], [-5.93, 7.94, 47.92], [-2.98, 3.98, 47.11], [0.49, 2.92, 47.05], [-3.47, 9.09, 47.25], [-0.44, 5.09, 46.54], [-2.33, 5.64, 46.32], [-4.08, 6.53, 46.27], [-1.4, 2.07, 45.62], [0.4, 6.5, 45.45], [-1.49, 7.03, 45.22], [1.57, 3.05, 44.71], [-2.27, 9.17, 44.67], [-2.56, 4.6, 44.62], [0.47, 0.62, 44.08], [2.16, 4.72, 43.86], [0.4, 5.58, 43.72], [-4.07, 8.32, 43.16], [1.29, 2.05, 43.02], [-0.58, 2.59, 42.8], [-4.68, 5.74, 42.26], [-1.4, 4.73, 42.21], [1.88, 3.72, 42.17], [-2.22, 6.87, 41.62], [-4.09, 7.41, 41.41], [-5.85, 8.27, 41.26], [-3.2, 3.88, 40.71], [-1.4, 8.3, 40.57], [-3.27, 8.84, 40.35], [-0.24, 4.87, 39.81], [3.04, 3.86, 39.76], [-4.37, 6.41, 39.71], [-1.34, 2.44, 39.17], [0.35, 6.54, 38.95], [-1.42, 7.4, 38.81], [1.24, 3.01, 38.26], [-0.52, 3.87, 38.11], [-2.4, 4.4, 37.9], [-6.49, 7.55, 37.36], [-3.21, 6.55, 37.31], [0.07, 5.53, 37.28], [-4.04, 8.66, 36.68], [1.21, 2.11, 36.53], [-0.55, 2.93, 36.38], [-4.96, 5.71, 35.73], [-3.19, 10.07, 35.66], [2.05, 3.47, 35.4], [-1.94, 6.66, 34.78], [1.64, 5.67, 34.45], [0.83, 1.12, 34.85], [-3.02, 4.24, 34.18], [-1.35, 8.34, 33.95], [-3.15, 9.24, 33.85], [-0.32, 4.75, 33.23], [-2.13, 5.62, 33.08], [-4.07, 6.19, 32.87], [-0.89, 2.03, 32.14], [-5.25, 8.31, 32.74], [-1.65, 7.35, 32.26], [1.62, 3.17, 31.5], [-0.24, 3.67, 31.5], [-2.07, 4.62, 31.43]], "largest_force_eV_per_A": 0.076}, "run_times": ["structure search with the learned potential PET-MAD and D3 (152 atoms): 425 s on 16 vCPUs (AMD EPYC).", "r²SCAN+rVV10 potentials and edges of a bulk crystal in our DFT code, 2 runs (5 to 9 atoms): 5 to 7 s each on 16 vCPUs (AMD EPYC, Intel Xeon).", "HSE06 band edges of a bulk crystal in our DFT code, 2 runs (5 to 9 atoms): 6 to 9 s each on 16 vCPUs (AMD EPYC).", "r²SCAN+rVV10 relaxation of a slab in our DFT code, 3 runs (72 to 152 atoms): 59 to 473 s each on 16 vCPUs (AMD EPYC, Intel Xeon).", "r²SCAN+rVV10 single point of a slab in our DFT code, 3 runs (72 to 152 atoms): 57 to 125 s each on 16 vCPUs (AMD EPYC, Intel Xeon)."]}